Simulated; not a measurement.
{"formula": "Rb6ZnBr8", "space_group": "R-3", "property": "effective masses", "method": {"name": "r²SCAN+rVV10 without spin–orbit coupling or phonons, as the bare bands' conductivity masses, averaged over each edge's carriers at 300 K", "program": "The DFT code and BoltzTraP2 26.3.1", "known_error": "We have no test on bands as narrow as its holes', whose masses depend strongly on the functional, and whose real carriers often hop as small polarons, while in our tests the electrons' masses of 12 semiconductors were 8% off HSE06's."}, "notes": ["A carrier's mass is the harmonic mean over directions.", "The distance to the next band is the least at one k-point, among the states within 0.1 eV of the edge.", "Values are capped at 50 mₑ. A heavier mass is only rough, and the interpolation's noise can make it far too light.", "Coordinates of k are in the reciprocal axes of the conventional cell.", "The remaining notes are on the crystal's structure and ground state.", "The gap of a halide in r²SCAN+rVV10 is typically 25 to 35% too narrow, by our tests."], "values": {"electron_mass_mₑ": 0.6, "electron_masses_by_direction_mₑ": {"in the ab plane": 0.65, "along c": 0.53}, "electron_density_of_states_mass_mₑ": 0.57, "effective_density_of_conduction_states_at_300_K_per_cm3": 1.1e+19, "conduction_bottom_at": "Γ", "distance_to_the_next_conduction_band_eV": 1.52, "hole_mass_mₑ": 18, "hole_masses_by_direction_mₑ": {"in the ab plane": 12, "along c": "over 50"}, "hole_density_of_states_mass_mₑ": 22, "effective_density_of_valence_states_at_300_K_per_cm3": 2.5e+21, "valence_top_at": "near k = (0.3, −0.24, 1.13)", "distance_to_the_next_valence_band_eV": 0.0}, "structure": {"cell": {"a": 9.778, "c": 19.316}, "sites": [["Rb", "18f", 0.0213, 0.4089, 0.9182], ["Zn", "3a", 0, 0, 0], ["Br", "6c", 0, 0, 0.3484], ["Br", "18f", 0.0092, 0.2286, 0.0793]], "relaxed_in": "r²SCAN+rVV10", "starting_structure": "a guess, made by putting other elements into a known structure and scaling its cell"}, "ground_state": {"method": "r²SCAN+rVV10", "program": "dft", "energy_above_hull_meV_per_atom": 70, "magnetic_order": "none"}, "notes_on_the_results": {"notes": ["Holes, whose edge lies at a point near k = (0.3, −0.24, 1.13): 12.4 mₑ in the ab plane and 280 along c, with a harmonic mean of 18.2. Their density-of-states mass, with all bands and valleys, is 21.6 mₑ. At the edge's own wavevector, the next band lies 0.08 eV lower. Among the states within 0.1 eV of the edge, that vertical distance falls to zero."]}, "run_times": {"this_property": ["r²SCAN+rVV10 single point with band energies, 5 runs (15 atoms, 3×3×3 k-mesh): from 9 s (bands at 23 k-points) to 34 s (bands at 320 k-points) on 16 vCPUs (Intel Xeon), summing to 1.8 min.", "r²SCAN+rVV10 single point with band energies (15 atoms, 3×3×3 k-mesh, bands at 1 k-point): 10 s on 4 vCPUs (Intel Xeon).", "BoltzTraP2, band interpolation and Boltzmann transport (15 atoms, 12 bands, 302 irreducible k-points): 7 s on 4 vCPUs (AMD EPYC).", "Together these used 30 vCPU-minutes."]}}